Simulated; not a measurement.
{"series": "On fluorides and fluorinated surfaces, a metal atom takes 1 DME", "what_changes": "the surface", "about": "These values are gathered from the members' own records, and the series may have further members that aren't given here. A pair of members is compared in the methods that have both. The methods disagree on it if two put it in opposite orders, each by more than any stated margin, and it's otherwise too close to tell if one is within that margin. Signs are counted likewise. A percentage is null where the mean size is within the margin. Agreement between methods doesn't show that they're right.", "quantities": [{"quantity": "the energy to take up the last ligand, in eV", "methods_and_checks": ["A model of a step in thermal atomic layer etching. Materials and reagents are varied systematically, so this pair needn't be a known or workable etch. Each value is the energy of its equation's right side less the left, so a large positive one is a very unfavourable step. What isn't in square brackets is a gas. Each gas is the one written molecule, though some would condense or form dimers, as those of Al and Ga do strongly. Plane-wave PAW DFT, with no zero-point terms. Learned potentials proposed the structures, r²SCAN+rVV10 converged them, and any other method is a single point on those. RPBE has no dispersion term, so can put a state that dispersion binds, as it does a large adsorbed molecule, far too high. This sort of step hasn't been checked against measurements on surfaces. With two or more ligands on the atom, one search alone can miss a far lower form. "], "members": [{"member": "GaF₃(01-12) at its fivefold site", "note": "[surface] + DME → [Ga with 1 DME]. With 1 DME, 1 of the surface's own F has gone to a new site, and that state's energy includes this, on which the methods can differ much. DME is 1,2-dimethoxyethane.", "r²SCAN+rVV10": -2.55, "HSE06-D3(BJ)": -2.1, "rev-vdW-DF2": -1.98, "RPBE": -0.23, "ωB97M-V": -2.51}, {"member": "HfF₄(100)", "note": "[surface] + DME → [Hf with 1 DME]. DME is 1,2-dimethoxyethane.", "r²SCAN+rVV10": -2.08, "HSE06-D3(BJ)": -1.63, "rev-vdW-DF2": -1.56, "RPBE": 0.48, "ωB97M-V": -2.21}, {"member": "InF₃(01-12)", "note": "[surface] + DME → [In with 1 DME]. DME is 1,2-dimethoxyethane.", "r²SCAN+rVV10": -1.42, "HSE06-D3(BJ)": -1.11, "rev-vdW-DF2": -1.08, "RPBE": 0.25, "ωB97M-V": -1.39}, {"member": "LaF₃(0001)", "note": "[surface] + DME → [La with 1 DME]. DME is 1,2-dimethoxyethane.", "r²SCAN+rVV10": -1.22, "HSE06-D3(BJ)": -1.16, "rev-vdW-DF2": -1.02, "RPBE": 0.21, "ωB97M-V": -1.28}, {"member": "LiF(100)", "note": "[surface] + DME → [Li with 1 DME]. DME is 1,2-dimethoxyethane.", "r²SCAN+rVV10": -0.68, "HSE06-D3(BJ)": -0.76, "rev-vdW-DF2": -0.53, "RPBE": 0.26, "ωB97M-V": -0.66}, {"member": "MgF₂(110)", "note": "[surface] + DME → [Mg with 1 DME]. DME is 1,2-dimethoxyethane.", "r²SCAN+rVV10": -2.12, "HSE06-D3(BJ)": -1.98, "rev-vdW-DF2": -1.81, "RPBE": -0.49, "ωB97M-V": -2.14}, {"member": "ScF₃(100) at its fivefold site", "note": "[surface] + DME → [Sc with 1 DME]. DME is 1,2-dimethoxyethane. Its own record lists a doubt.", "r²SCAN+rVV10": -2.21, "HSE06-D3(BJ)": -1.88, "rev-vdW-DF2": -1.8, "RPBE": -0.35, "ωB97M-V": -2.31}, {"member": "SnF₄(001)", "note": "[surface] + DME → [Sn with 1 DME]. DME is 1,2-dimethoxyethane.", "r²SCAN+rVV10": -1.3, "HSE06-D3(BJ)": -0.97, "rev-vdW-DF2": -1.31, "RPBE": -0.4, "ωB97M-V": -1.3}, {"member": "ZnF₂(110)", "note": "[surface] + DME → [Zn with 1 DME]. DME is 1,2-dimethoxyethane.", "r²SCAN+rVV10": -2.07, "HSE06-D3(BJ)": -1.76, "rev-vdW-DF2": -1.69, "RPBE": -0.25, "ωB97M-V": -2.04}, {"member": "fluorinated monoclinic HfO₂(-111), with 18.3 F per nm²", "note": "[surface] + DME → [Hf with 1 DME]. It starts from a rebuilt surface, 1.19 eV below the prepared one in r²SCAN+rVV10, in which the Hf atom has already come out onto the surface, 6.3 Å from its site, and has 6 F as neighbours. An O and an F have also traded sites 8 Å from that atom, which gives 0.2 eV of that gain. With 1 DME, 1 of the surface's own O has changed site. That state's energy includes this, on which the methods can differ much. DME is 1,2-dimethoxyethane. The whole face can rebuild to a lower form. Its own record lists a doubt.", "r²SCAN+rVV10": -2.39, "HSE06-D3(BJ)": -2.14, "rev-vdW-DF2": -1.83, "RPBE": 0.17, "ωB97M-V": -2.42}, {"member": "fluorinated monoclinic ZrO₂(-111), with 18.0 F per nm²", "note": "[surface] + DME → [Zr with 1 DME]. It starts from a rebuilt surface, 0.85 eV below the prepared one in r²SCAN+rVV10, in which the Zr atom has already come out onto the surface, 6.4 Å from its site, and has 6 F as neighbours. An O and an F have also traded sites 8 Å from that atom, which gives 0.2 eV of that gain. With 1 DME, 1 of the surface's own O has changed site. That state's energy includes this, on which the methods can differ much. With 1 DME, the Zr atom has moved 6.4 Å from its place in the rebuilt surface. DME is 1,2-dimethoxyethane. The whole face can rebuild to a lower form. Its own record lists a doubt.", "r²SCAN+rVV10": -2.24, "HSE06-D3(BJ)": -1.99, "rev-vdW-DF2": -1.72, "RPBE": 0.5, "ωB97M-V": -2.4}, {"member": "fluorinated rutile SnO₂(110), with 9.3 F per nm²", "note": "[surface] + DME → [Sn with 1 DME]. With 1 DME, 1 of the surface's own F has gone to a new site, and that state's energy includes this, on which the methods can differ much. DME is 1,2-dimethoxyethane. By a learned potential, the surface with 1 DME on its Sn atom is metastable by about 0.9 eV. Its own record lists a doubt.", "r²SCAN+rVV10": -0.47, "HSE06-D3(BJ)": -0.28, "rev-vdW-DF2": -0.21, "RPBE": 1.25}, {"member": "fluorinated wurtzite ZnO(10-10), with 11.9 F per nm²", "note": "[surface] + DME → [Zn with 1 DME]. With 1 DME, 1 of the surface's own O has changed site. That state's energy includes this, on which the methods can differ much. With 1 DME, the Zn atom has moved 4.4 Å from its site, and is already partly removed. DME is 1,2-dimethoxyethane. The whole face can rebuild to a lower form.", "r²SCAN+rVV10": -1.83, "HSE06-D3(BJ)": -1.39, "rev-vdW-DF2": -1.29, "RPBE": 0.2, "ωB97M-V": -1.79}, {"member": "fluorinated α-Al₂O₃(0001), with 10.2 F per nm²", "note": "[surface] + DME → [Al with 1 DME]. It starts from a rebuilt surface, 0.97 eV below the prepared one in r²SCAN+rVV10, in which the Al atom has moved 5.5 Å and has 3 F and 3 O as neighbours. With 1 DME, 1 of the surface's own F has gone to a new site, and that state's energy includes this, on which the methods can differ much. DME is 1,2-dimethoxyethane. By a learned potential, the surface with 1 DME on its Al atom is metastable by about 0.7 eV. Its own record lists a doubt.", "r²SCAN+rVV10": -2.28, "HSE06-D3(BJ)": -2.14, "rev-vdW-DF2": -1.99, "RPBE": -0.56, "ωB97M-V": -2.34}, {"member": "fluorinated α-Al₂O₃(0001), with 15.3 F per nm²", "note": "[surface] + DME → [Al with 1 DME]. With 1 DME, the Al atom has moved 1.6 Å from its site, and is already partly removed. DME is 1,2-dimethoxyethane. By a learned potential, the surface with 1 DME on its Al atom is metastable by about 0.7 eV. Its own record lists a doubt.", "r²SCAN+rVV10": 0.16, "HSE06-D3(BJ)": 0.36, "rev-vdW-DF2": 0.2, "RPBE": 1.2, "ωB97M-V": 0.01}, {"member": "fluorinated β-Ga₂O₃(010), with 11.6 F per nm²", "note": "[surface] + DME → [Ga with 1 DME]. DME is 1,2-dimethoxyethane. The whole face can rebuild to a lower form.", "r²SCAN+rVV10": -2.19, "HSE06-D3(BJ)": -1.87, "rev-vdW-DF2": -1.73, "RPBE": -0.02, "ωB97M-V": -2.21}, {"member": "α-AlF₃(01-12) at its fivefold site", "note": "[surface] + DME → [Al with 1 DME]. With 1 DME, 1 of the surface's own F has gone to a new site, and that state's energy includes this, on which the methods can differ much. DME is 1,2-dimethoxyethane.", "r²SCAN+rVV10": -2.75, "HSE06-D3(BJ)": -2.38, "rev-vdW-DF2": -2.25, "RPBE": -0.5, "ωB97M-V": -2.75}, {"member": "α-AlF₃(01-12) at its sixfold site", "note": "[surface] + DME → [Al with 1 DME]. With 1 DME, 1 of the surface's own F has gone to a new site, and that state's energy includes this, on which the methods can differ much. DME is 1,2-dimethoxyethane.", "r²SCAN+rVV10": -2.76, "HSE06-D3(BJ)": -2.39, "rev-vdW-DF2": -2.28, "RPBE": -0.51, "ωB97M-V": -2.77}, {"member": "α-AlF₃(01-12) with one added AlF₃ unit", "note": "[surface] + DME → [Al with 1 DME]. DME is 1,2-dimethoxyethane.", "r²SCAN+rVV10": -2.09, "HSE06-D3(BJ)": -1.89, "rev-vdW-DF2": -1.92, "RPBE": -0.85, "ωB97M-V": -2.14}, {"member": "β-ZrF₄(100)", "note": "[surface] + DME → [Zr with 1 DME]. DME is 1,2-dimethoxyethane.", "r²SCAN+rVV10": -1.92, "HSE06-D3(BJ)": -1.49, "rev-vdW-DF2": -1.44, "ωB97M-V": -2.0}, {"member": "β-ZrF₄(100) with one added ZrF₄ unit", "note": "[surface] + DME → [Zr with 1 DME]. It starts from a rebuilt surface, 0.06 eV below the prepared one in r²SCAN+rVV10, in which the Zr atom has 6 F as neighbours. HSE06-D3(BJ), rev-vdW-DF2 and above all RPBE put the prepared surface below the rebuilt one, which shifts their values wherever only one side is rebuilt. With 1 DME, 1 of the surface's own F has gone to a new site, and that state's energy includes this, on which the methods can differ much. DME is 1,2-dimethoxyethane.", "r²SCAN+rVV10": -2.28, "HSE06-D3(BJ)": -2.21, "rev-vdW-DF2": -2.05, "ωB97M-V": -2.32}]}, {"quantity": "the energy for the atom to leave with its ligands, in eV", "methods_and_checks": ["A model of a step in thermal atomic layer etching. Materials and reagents are varied systematically, so this pair needn't be a known or workable etch. Each value is the energy of its equation's right side less the left, so a large positive one is a very unfavourable step. What isn't in square brackets is a gas. Each gas is the one written molecule, though some would condense or form dimers, as those of Al and Ga do strongly. Plane-wave PAW DFT, with no zero-point terms. Learned potentials proposed the structures, r²SCAN+rVV10 converged them, and any other method is a single point on those. RPBE has no dispersion term, so can put a state that dispersion binds, as it does a large adsorbed molecule, far too high. This sort of step hasn't been checked against measurements on surfaces. With two or more ligands on the atom, one search alone can miss a far lower form. "], "members": [{"member": "GaF₃(01-12) at its fivefold site", "note": "[Ga with 1 DME] → [vacancy] + GaF₃(DME). With 1 DME, 1 of the surface's own F has gone to a new site, and that state's energy includes this, on which the methods can differ much. In r²SCAN+rVV10 the vacancy can heal by 1.1 eV.", "r²SCAN+rVV10": 5.71, "HSE06-D3(BJ)": 4.98, "rev-vdW-DF2": 4.43, "RPBE": 1.83, "ωB97M-V": 5.53}, {"member": "HfF₄(100)", "note": "[Hf with 1 DME] → [vacancy] + HfF₄(DME).", "r²SCAN+rVV10": 4.21, "HSE06-D3(BJ)": 3.61, "rev-vdW-DF2": 3.02, "RPBE": -0.16, "ωB97M-V": 4.37}, {"member": "InF₃(01-12)", "note": "[In with 1 DME] → [vacancy] + InF₃(DME).", "r²SCAN+rVV10": 4.48, "HSE06-D3(BJ)": 3.96, "rev-vdW-DF2": 3.45, "RPBE": 1.36, "ωB97M-V": 4.32}, {"member": "LaF₃(0001)", "note": "[La with 1 DME] → [vacancy] + LaF₃(DME).", "r²SCAN+rVV10": 6.02, "HSE06-D3(BJ)": 5.61, "rev-vdW-DF2": 4.96, "RPBE": 1.96, "ωB97M-V": 6.22}, {"member": "LiF(100)", "note": "[Li with 1 DME] → [vacancy] + LiF(DME).", "r²SCAN+rVV10": 3.61, "HSE06-D3(BJ)": 3.8, "rev-vdW-DF2": 3.2, "RPBE": 2.14, "ωB97M-V": 3.51}, {"member": "MgF₂(110)", "note": "[Mg with 1 DME] → [vacancy] + MgF₂(DME). In r²SCAN+rVV10 the vacancy can heal by 1.0 eV.", "r²SCAN+rVV10": 6.51, "HSE06-D3(BJ)": 6.24, "rev-vdW-DF2": 5.65, "RPBE": 3.67, "ωB97M-V": 6.34}, {"member": "ScF₃(100) at its fivefold site", "note": "[Sc with 1 DME] → [vacancy] + ScF₃(DME). In r²SCAN+rVV10 the vacancy can heal by 0.5 eV. Its own record lists a doubt.", "r²SCAN+rVV10": 5.25, "HSE06-D3(BJ)": 5.58, "rev-vdW-DF2": 4.79, "RPBE": 3.71, "ωB97M-V": 5.42}, {"member": "SnF₄(001)", "note": "[Sn with 1 DME] → [vacancy] + SnF₄(DME).", "r²SCAN+rVV10": 4.17, "HSE06-D3(BJ)": 3.65, "rev-vdW-DF2": 3.23, "RPBE": 1.26, "ωB97M-V": 4.0}, {"member": "ZnF₂(110)", "note": "[Zn with 1 DME] → [vacancy] + ZnF₂(DME). In r²SCAN+rVV10 the vacancy can heal by 0.7 eV.", "r²SCAN+rVV10": 4.88, "HSE06-D3(BJ)": 4.32, "rev-vdW-DF2": 3.85, "RPBE": 1.61, "ωB97M-V": 4.74}, {"member": "fluorinated monoclinic HfO₂(-111), with 18.3 F per nm²", "note": "[Hf with 1 DME] → [vacancy] + HfF₄(DME). It starts from a rebuilt surface, 1.19 eV below the prepared one in r²SCAN+rVV10, in which the Hf atom has already come out onto the surface, 6.3 Å from its site, and has 6 F as neighbours. An O and an F have also traded sites 8 Å from that atom, which gives 0.2 eV of that gain. With 1 DME, 1 of the surface's own O has changed site. That state's energy includes this, on which the methods can differ much. The whole face can rebuild to a lower form. Its own record lists a doubt.", "r²SCAN+rVV10": 3.65, "HSE06-D3(BJ)": 3.48, "rev-vdW-DF2": 2.79, "RPBE": 0.36, "ωB97M-V": 3.77}, {"member": "fluorinated monoclinic ZrO₂(-111), with 18.0 F per nm²", "note": "[Zr with 1 DME] → [vacancy] + ZrF₄(DME). It starts from a rebuilt surface, 0.85 eV below the prepared one in r²SCAN+rVV10, in which the Zr atom has already come out onto the surface, 6.4 Å from its site, and has 6 F as neighbours. An O and an F have also traded sites 8 Å from that atom, which gives 0.2 eV of that gain. With 1 DME, 1 of the surface's own O has changed site. That state's energy includes this, on which the methods can differ much. With 1 DME, the Zr atom has moved 6.4 Å from its place in the rebuilt surface. The whole face can rebuild to a lower form. Its own record lists a doubt.", "r²SCAN+rVV10": 3.46, "HSE06-D3(BJ)": 3.26, "rev-vdW-DF2": 2.64, "RPBE": -0.06, "ωB97M-V": 3.67}, {"member": "fluorinated rutile SnO₂(110), with 9.3 F per nm²", "note": "[Sn with 1 DME] → [vacancy] + SnF₄(DME). With 1 DME, 1 of the surface's own F has gone to a new site, and that state's energy includes this, on which the methods can differ much. By a learned potential, the surface with 1 DME on its Sn atom is metastable by about 0.9 eV. Its own record lists a doubt.", "r²SCAN+rVV10": 4.73, "HSE06-D3(BJ)": 4.65, "rev-vdW-DF2": 3.55, "RPBE": 0.81}, {"member": "fluorinated wurtzite ZnO(10-10), with 11.9 F per nm²", "note": "[Zn with 1 DME] → [vacancy] + ZnF₂(DME). With 1 DME, 1 of the surface's own O has changed site. That state's energy includes this, on which the methods can differ much. With 1 DME, the Zn atom has moved 4.4 Å from its site, and is already partly removed. Around the vacancy, 1 of the surface's own O has changed site. That state's energy includes this, on which the methods can differ much. The whole face can rebuild to a lower form.", "r²SCAN+rVV10": 3.37, "HSE06-D3(BJ)": 2.95, "rev-vdW-DF2": 2.56, "ωB97M-V": 3.32}, {"member": "fluorinated α-Al₂O₃(0001), with 10.2 F per nm²", "note": "[Al with 1 DME] → [vacancy] + AlF₃(DME). It starts from a rebuilt surface, 0.97 eV below the prepared one in r²SCAN+rVV10, in which the Al atom has moved 5.5 Å and has 3 F and 3 O as neighbours. With 1 DME, 1 of the surface's own F has gone to a new site, and that state's energy includes this, on which the methods can differ much. By a learned potential, the surface with 1 DME on its Al atom is metastable by about 0.7 eV. Its own record lists a doubt.", "r²SCAN+rVV10": 4.97, "HSE06-D3(BJ)": 4.86, "rev-vdW-DF2": 4.39, "RPBE": 2.52, "ωB97M-V": 4.93}, {"member": "fluorinated α-Al₂O₃(0001), with 15.3 F per nm²", "note": "[Al with 1 DME] → [vacancy] + AlF₃(DME). With 1 DME, the Al atom has moved 1.6 Å from its site, and is already partly removed. By a learned potential, the surface with 1 DME on its Al atom is metastable by about 0.7 eV. Its own record lists a doubt.", "r²SCAN+rVV10": 2.92, "HSE06-D3(BJ)": 2.68, "rev-vdW-DF2": 2.33, "ωB97M-V": 2.95}, {"member": "fluorinated β-Ga₂O₃(010), with 11.6 F per nm²", "note": "[Ga with 1 DME] → [vacancy] + GaF₃(DME). In r²SCAN+rVV10 the vacancy can heal by 1.2 eV. The whole face can rebuild to a lower form.", "r²SCAN+rVV10": 5.57, "HSE06-D3(BJ)": 4.87, "rev-vdW-DF2": 4.43, "RPBE": 1.55, "ωB97M-V": 5.59}, {"member": "α-AlF₃(01-12) at its fivefold site", "note": "[Al with 1 DME] → [vacancy] + AlF₃(DME). With 1 DME, 1 of the surface's own F has gone to a new site, and that state's energy includes this, on which the methods can differ much. In r²SCAN+rVV10 the vacancy can heal by 0.7 eV.", "r²SCAN+rVV10": 6.68, "HSE06-D3(BJ)": 6.04, "rev-vdW-DF2": 5.53, "RPBE": 2.83, "ωB97M-V": 6.5}, {"member": "α-AlF₃(01-12) at its sixfold site", "note": "[Al with 1 DME] → [vacancy] + AlF₃(DME). With 1 DME, 1 of the surface's own F has gone to a new site, and that state's energy includes this, on which the methods can differ much. In r²SCAN+rVV10 the vacancy can heal by 0.8 eV.", "r²SCAN+rVV10": 6.75, "HSE06-D3(BJ)": 6.12, "rev-vdW-DF2": 5.61, "RPBE": 2.92, "ωB97M-V": 6.59}, {"member": "α-AlF₃(01-12) with one added AlF₃ unit", "note": "[Al with 1 DME] → [vacancy] + AlF₃(DME).", "r²SCAN+rVV10": 3.83, "HSE06-D3(BJ)": 3.52, "rev-vdW-DF2": 3.29, "RPBE": 1.76, "ωB97M-V": 3.75}, {"member": "β-ZrF₄(100)", "note": "[Zr with 1 DME] → [vacancy] + ZrF₄(DME).", "r²SCAN+rVV10": 3.94, "HSE06-D3(BJ)": 3.39, "rev-vdW-DF2": 2.82, "ωB97M-V": 4.05}, {"member": "β-ZrF₄(100) with one added ZrF₄ unit", "note": "[Zr with 1 DME] → [vacancy] + ZrF₄(DME). It starts from a rebuilt surface, 0.06 eV below the prepared one in r²SCAN+rVV10, in which the Zr atom has 6 F as neighbours. HSE06-D3(BJ), rev-vdW-DF2 and above all RPBE put the prepared surface below the rebuilt one, which shifts their values wherever only one side is rebuilt. With 1 DME, 1 of the surface's own F has gone to a new site, and that state's energy includes this, on which the methods can differ much.", "r²SCAN+rVV10": 2.94, "HSE06-D3(BJ)": 2.56, "rev-vdW-DF2": 2.08, "RPBE": -0.31, "ωB97M-V": 2.99}]}, {"quantity": "the energy of the whole removal from this site, in eV", "methods_and_checks": ["A model of a step in thermal atomic layer etching. Materials and reagents are varied systematically, so this pair needn't be a known or workable etch. Each value is the energy of its equation's right side less the left, so a large positive one is a very unfavourable step. What isn't in square brackets is a gas. Each gas is the one written molecule, though some would condense or form dimers, as those of Al and Ga do strongly. Plane-wave PAW DFT, with no zero-point terms. Learned potentials proposed the structures, r²SCAN+rVV10 converged them, and any other method is a single point on those. RPBE has no dispersion term, so can put a state that dispersion binds, as it does a large adsorbed molecule, far too high. This sort of step hasn't been checked against measurements on surfaces. With two or more ligands on the atom, one search alone can miss a far lower form. "], "members": [{"member": "GaF₃(01-12) at its fivefold site", "note": "[surface] + DME → [vacancy] + GaF₃(DME). In r²SCAN+rVV10 the vacancy can heal by 1.1 eV.", "r²SCAN+rVV10": 3.16, "HSE06-D3(BJ)": 2.88, "rev-vdW-DF2": 2.45, "RPBE": 1.61, "ωB97M-V": 3.02}, {"member": "HfF₄(100)", "note": "[surface] + DME → [vacancy] + HfF₄(DME).", "r²SCAN+rVV10": 2.13, "HSE06-D3(BJ)": 1.98, "rev-vdW-DF2": 1.46, "RPBE": 0.32, "ωB97M-V": 2.16}, {"member": "InF₃(01-12)", "note": "[surface] + DME → [vacancy] + InF₃(DME).", "r²SCAN+rVV10": 3.06, "HSE06-D3(BJ)": 2.86, "rev-vdW-DF2": 2.37, "RPBE": 1.61, "ωB97M-V": 2.93}, {"member": "LaF₃(0001)", "note": "[surface] + DME → [vacancy] + LaF₃(DME).", "r²SCAN+rVV10": 4.8, "HSE06-D3(BJ)": 4.45, "rev-vdW-DF2": 3.94, "RPBE": 2.17, "ωB97M-V": 4.93}, {"member": "LiF(100)", "note": "[surface] + DME → [vacancy] + LiF(DME).", "r²SCAN+rVV10": 2.93, "HSE06-D3(BJ)": 3.04, "rev-vdW-DF2": 2.67, "RPBE": 2.4, "ωB97M-V": 2.85}, {"member": "MgF₂(110)", "note": "[surface] + DME → [vacancy] + MgF₂(DME). In r²SCAN+rVV10 the vacancy can heal by 1.0 eV.", "r²SCAN+rVV10": 4.39, "HSE06-D3(BJ)": 4.26, "rev-vdW-DF2": 3.83, "RPBE": 3.18, "ωB97M-V": 4.2}, {"member": "ScF₃(100) at its fivefold site", "note": "[surface] + DME → [vacancy] + ScF₃(DME). In r²SCAN+rVV10 the vacancy can heal by 0.5 eV. Its own record lists a doubt.", "r²SCAN+rVV10": 3.04, "HSE06-D3(BJ)": 3.69, "rev-vdW-DF2": 2.99, "RPBE": 3.36, "ωB97M-V": 3.11}, {"member": "SnF₄(001)", "note": "[surface] + DME → [vacancy] + SnF₄(DME).", "r²SCAN+rVV10": 2.87, "HSE06-D3(BJ)": 2.68, "rev-vdW-DF2": 1.92, "RPBE": 0.86, "ωB97M-V": 2.7}, {"member": "ZnF₂(110)", "note": "[surface] + DME → [vacancy] + ZnF₂(DME). In r²SCAN+rVV10 the vacancy can heal by 0.7 eV.", "r²SCAN+rVV10": 2.81, "HSE06-D3(BJ)": 2.56, "rev-vdW-DF2": 2.15, "RPBE": 1.36, "ωB97M-V": 2.7}, {"member": "fluorinated monoclinic HfO₂(-111), with 18.3 F per nm²", "note": "[surface] + DME → [vacancy] + HfF₄(DME). It starts from a rebuilt surface, 1.19 eV below the prepared one in r²SCAN+rVV10, in which the Hf atom has already come out onto the surface, 6.3 Å from its site, and has 6 F as neighbours. An O and an F have also traded sites 8 Å from that atom, which gives 0.2 eV of that gain. The whole face can rebuild to a lower form. Its own record lists a doubt.", "r²SCAN+rVV10": 1.27, "HSE06-D3(BJ)": 1.34, "rev-vdW-DF2": 0.96, "RPBE": 0.54, "ωB97M-V": 1.34}, {"member": "fluorinated monoclinic ZrO₂(-111), with 18.0 F per nm²", "note": "[surface] + DME → [vacancy] + ZrF₄(DME). It starts from a rebuilt surface, 0.85 eV below the prepared one in r²SCAN+rVV10, in which the Zr atom has already come out onto the surface, 6.4 Å from its site, and has 6 F as neighbours. An O and an F have also traded sites 8 Å from that atom, which gives 0.2 eV of that gain. The whole face can rebuild to a lower form. Its own record lists a doubt.", "r²SCAN+rVV10": 1.22, "HSE06-D3(BJ)": 1.27, "rev-vdW-DF2": 0.91, "RPBE": 0.44, "ωB97M-V": 1.26}, {"member": "fluorinated rutile SnO₂(110), with 9.3 F per nm²", "note": "[surface] + DME → [vacancy] + SnF₄(DME). Its own record lists a doubt.", "r²SCAN+rVV10": 4.26, "HSE06-D3(BJ)": 4.37, "rev-vdW-DF2": 3.33, "RPBE": 2.07, "ωB97M-V": 4.39}, {"member": "fluorinated wurtzite ZnO(10-10), with 11.9 F per nm²", "note": "[surface] + DME → [vacancy] + ZnF₂(DME). Around the vacancy, 1 of the surface's own O has changed site. That state's energy includes this, on which the methods can differ much. The whole face can rebuild to a lower form.", "r²SCAN+rVV10": 1.54, "HSE06-D3(BJ)": 1.57, "rev-vdW-DF2": 1.27, "RPBE": 0.94, "ωB97M-V": 1.52}, {"member": "fluorinated α-Al₂O₃(0001), with 10.2 F per nm²", "note": "[surface] + DME → [vacancy] + AlF₃(DME). It starts from a rebuilt surface, 0.97 eV below the prepared one in r²SCAN+rVV10, in which the Al atom has moved 5.5 Å and has 3 F and 3 O as neighbours. Its own record lists a doubt.", "r²SCAN+rVV10": 2.69, "HSE06-D3(BJ)": 2.72, "rev-vdW-DF2": 2.4, "RPBE": 1.96, "ωB97M-V": 2.59}, {"member": "fluorinated α-Al₂O₃(0001), with 15.3 F per nm²", "note": "[surface] + DME → [vacancy] + AlF₃(DME). Its own record lists a doubt.", "r²SCAN+rVV10": 3.09, "HSE06-D3(BJ)": 3.03, "rev-vdW-DF2": 2.52, "RPBE": 1.55, "ωB97M-V": 2.96}, {"member": "fluorinated β-Ga₂O₃(010), with 11.6 F per nm²", "note": "[surface] + DME → [vacancy] + GaF₃(DME). In r²SCAN+rVV10 the vacancy can heal by 1.2 eV. The whole face can rebuild to a lower form.", "r²SCAN+rVV10": 3.37, "HSE06-D3(BJ)": 3.0, "rev-vdW-DF2": 2.7, "RPBE": 1.53, "ωB97M-V": 3.38}, {"member": "α-AlF₃(01-12) at its fivefold site", "note": "[surface] + DME → [vacancy] + AlF₃(DME). In r²SCAN+rVV10 the vacancy can heal by 0.7 eV.", "r²SCAN+rVV10": 3.92, "HSE06-D3(BJ)": 3.66, "rev-vdW-DF2": 3.27, "RPBE": 2.33, "ωB97M-V": 3.75}, {"member": "α-AlF₃(01-12) at its sixfold site", "note": "[surface] + DME → [vacancy] + AlF₃(DME). In r²SCAN+rVV10 the vacancy can heal by 0.8 eV.", "r²SCAN+rVV10": 3.99, "HSE06-D3(BJ)": 3.73, "rev-vdW-DF2": 3.33, "RPBE": 2.42, "ωB97M-V": 3.81}, {"member": "α-AlF₃(01-12) with one added AlF₃ unit", "note": "[surface] + DME → [vacancy] + AlF₃(DME).", "r²SCAN+rVV10": 1.74, "HSE06-D3(BJ)": 1.62, "rev-vdW-DF2": 1.37, "RPBE": 0.91, "ωB97M-V": 1.61}, {"member": "β-ZrF₄(100)", "note": "[surface] + DME → [vacancy] + ZrF₄(DME).", "r²SCAN+rVV10": 2.02, "HSE06-D3(BJ)": 1.9, "rev-vdW-DF2": 1.38, "RPBE": 0.2, "ωB97M-V": 2.05}, {"member": "β-ZrF₄(100) with one added ZrF₄ unit", "note": "[surface] + DME → [vacancy] + ZrF₄(DME). It starts from a rebuilt surface, 0.06 eV below the prepared one in r²SCAN+rVV10, in which the Zr atom has 6 F as neighbours. HSE06-D3(BJ), rev-vdW-DF2 and above all RPBE put the prepared surface below the rebuilt one, which shifts their values wherever only one side is rebuilt.", "r²SCAN+rVV10": 0.67, "rev-vdW-DF2": 0.03, "ωB97M-V": 0.67}]}, {"quantity": "the energy of the whole removal from the bulk crystal, in eV", "methods_and_checks": ["A model of a step in thermal atomic layer etching. Materials and reagents are varied systematically, so this pair needn't be a known or workable etch. Each value is the energy of its equation's right side less the left, so a large positive one is a very unfavourable step. What isn't in square brackets is a gas. Each gas is the one written molecule, though some would condense or form dimers, as those of Al and Ga do strongly. Plane-wave PAW DFT, with no zero-point terms. Learned potentials proposed the structures, r²SCAN+rVV10 converged them, and any other method is a single point on those. RPBE has no dispersion term, so can put a state that dispersion binds, as it does a large adsorbed molecule, far too high. This sort of step hasn't been checked against measurements on surfaces. With two or more ligands on the atom, one search alone can miss a far lower form. "], "members": [{"member": "GaF₃(01-12) at its fivefold site", "note": "[Ga's share of the crystal] + DME → GaF₃(DME). It doesn't depend on the face.", "r²SCAN+rVV10": 1.33, "HSE06-D3(BJ)": 1.18, "rev-vdW-DF2": 0.93, "RPBE": 0.46, "ωB97M-V": 1.23}, {"member": "HfF₄(100)", "note": "[Hf's share of the crystal] + DME → HfF₄(DME). It doesn't depend on the face.", "r²SCAN+rVV10": 1.21, "HSE06-D3(BJ)": 1.13, "rev-vdW-DF2": 0.75, "RPBE": 0.0, "ωB97M-V": 1.25}, {"member": "InF₃(01-12)", "note": "[In's share of the crystal] + DME → InF₃(DME). It doesn't depend on the face.", "r²SCAN+rVV10": 1.87, "HSE06-D3(BJ)": 1.77, "rev-vdW-DF2": 1.46, "RPBE": 1.07, "ωB97M-V": 1.76}, {"member": "LaF₃(0001)", "note": "[La's share of the crystal] + DME → LaF₃(DME). It doesn't depend on the face.", "r²SCAN+rVV10": 3.06, "HSE06-D3(BJ)": 2.98, "rev-vdW-DF2": 2.55, "RPBE": 1.51, "ωB97M-V": 3.16}, {"member": "LiF(100)", "note": "[Li's share of the crystal] + DME → LiF(DME). It doesn't depend on the face.", "r²SCAN+rVV10": 1.77, "HSE06-D3(BJ)": 1.93, "rev-vdW-DF2": 1.61, "RPBE": 1.48, "ωB97M-V": 1.71}, {"member": "MgF₂(110)", "note": "[Mg's share of the crystal] + DME → MgF₂(DME). It doesn't depend on the face.", "r²SCAN+rVV10": 2.55, "HSE06-D3(BJ)": 2.55, "rev-vdW-DF2": 2.23, "RPBE": 1.85, "ωB97M-V": 2.42}, {"member": "ScF₃(100) at its fivefold site", "note": "[Sc's share of the crystal] + DME → ScF₃(DME). It doesn't depend on the face. Its own record lists a doubt.", "r²SCAN+rVV10": 1.76, "HSE06-D3(BJ)": 1.86, "rev-vdW-DF2": 1.48, "RPBE": 1.27, "ωB97M-V": 1.81}, {"member": "SnF₄(001)", "note": "[Sn's share of the crystal] + DME → SnF₄(DME). It doesn't depend on the face.", "r²SCAN+rVV10": 0.43, "rev-vdW-DF2": 0.11, "RPBE": -0.31, "ωB97M-V": 0.36}, {"member": "ZnF₂(110)", "note": "[Zn's share of the crystal] + DME → ZnF₂(DME). It doesn't depend on the face.", "r²SCAN+rVV10": 1.63, "HSE06-D3(BJ)": 1.55, "rev-vdW-DF2": 1.23, "RPBE": 0.8, "ωB97M-V": 1.57}, {"member": "α-AlF₃(01-12) at its fivefold site", "note": "[Al's share of the crystal] + DME → AlF₃(DME). It doesn't depend on the face.", "r²SCAN+rVV10": 1.66, "HSE06-D3(BJ)": 1.57, "rev-vdW-DF2": 1.35, "RPBE": 0.91, "ωB97M-V": 1.54}, {"member": "α-AlF₃(01-12) at its sixfold site", "note": "[Al's share of the crystal] + DME → AlF₃(DME). It doesn't depend on the face.", "r²SCAN+rVV10": 1.66, "HSE06-D3(BJ)": 1.57, "rev-vdW-DF2": 1.35, "RPBE": 0.91, "ωB97M-V": 1.54}, {"member": "α-AlF₃(01-12) with one added AlF₃ unit", "note": "[Al's share of the crystal] + DME → AlF₃(DME). It doesn't depend on the face.", "r²SCAN+rVV10": 1.66, "HSE06-D3(BJ)": 1.57, "rev-vdW-DF2": 1.35, "RPBE": 0.91, "ωB97M-V": 1.54}, {"member": "β-ZrF₄(100)", "note": "[Zr's share of the crystal] + DME → ZrF₄(DME). It doesn't depend on the face.", "r²SCAN+rVV10": 1.16, "HSE06-D3(BJ)": 1.09, "rev-vdW-DF2": 0.71, "RPBE": -0.07, "ωB97M-V": 1.18}, {"member": "β-ZrF₄(100) with one added ZrF₄ unit", "note": "[Zr's share of the crystal] + DME → ZrF₄(DME). It doesn't depend on the face.", "r²SCAN+rVV10": 1.16, "HSE06-D3(BJ)": 1.09, "rev-vdW-DF2": 0.71, "RPBE": -0.07, "ωB97M-V": 1.18}]}]}